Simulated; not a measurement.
{"property": "local vibrational modes of a defect", "host": "4H-SiC", "formula": "SiC", "defect": "C on a site of Si paired with Ga on a site of Si", "symbol": "C_Si–Ga_Si", "charge": "-1", "space_group_of_the_host": "P6_3mc", "series": ["Local modes of C on a site of Si paired with another defect, in 4H-SiC", "Local modes of C_Si–Ga_Si in 4H-SiC, by charge", "Local modes of C_Si–Ga_Si(-1) across hosts"], "method": "Every value is calculated by DFT, and not measured, in the plane-wave PAW program VASP 6.6.1, and is in the meta-GGA r²SCAN unless it's under another method's name. The cell has 96 sites, on the lattice of r²SCAN in our DFT code, with one mean-value k-point, a cutoff of 500 eV and the PAW files C_GW_new, Ga_d_GW and Si. Its charge has a uniform background, and its forces no correction for that. Each run began with a rough one in PBEsol, from neutral atoms, whose mismatch in charge can set off a BRMIX warning there. The form and spin that it starts from were the lowest at this charge in HSE06, in a search of many sites, shapes and spins in our DFT code, on an earlier build, in which this charge is stable for some Fermi levels. That leaves out states whose carrier spreads into the host's bands. Such a search misses a lower form in about 4% of cases. r²SCAN relaxed that start, and moved the light atom (C#1) by ±0.02 Å along three axes. The other force constants began as the perfect supercell's in r²SCAN, with guessed springs for new bonds. Those that a local mode needs were then calculated, by further moves along it, until at least 95% of it lay along calculated moves. That analysis is by our own code. To compare methods, the screened hybrid HSE06 and the GGAs PBEsol and RPBE were each set to relax the defect in that cell, and to move it there along the highest of those modes, up to three (only the highest of a degenerate set), allowing for a small change in their shape. All keep that one lattice. Each method's own would change its values. There is no dispersion term, spin–orbit coupling, temperature or zero-point expansion of the lattice.", "lab_check": "For modes of heavier atoms, r²SCAN passed a check against 45 measured lines in semiconductors, with none in an oxide. It found no mode for one. Its harmonic values of the rest were 2.0% off on average and 9% at worst, and its changes between defects in one host were 8% off, with the right sign in 269 of the 270 that were over 3%. HSE06 was about 2% off, and PBEsol and RPBE 3 to 4% too low. Over both H and heavier atoms, 45 isotope shifts were 4.6% off. Most of the measured lines were read in abstracts, reviews and tables, and no mode in a gap of the host's bands was among them.", "known_error": "In 95 defects in oxides, nitrides and other crystals with wide gaps, a cell of about twice this size changed local modes by 0.5% on average and 2.6% at most, but for one that relaxed otherwise. A 2×2×2 k-mesh changed those of about 120 defects by 0.2% on average and 3% at most. Harder PAW files at 950 eV changed 115 defects' modes by 0.5% on average and 7% at most. Moving every atom changed three defects' by at most 0.2%. A mode near a band's edge can count as local in one cell and not in another, and one can be missed if it's weakly localised, above all in a gap, or if it lies mostly on a displaced neighbour. Under 1,000 cm⁻¹ HSE06's values, which come from its forces, are now and then rough. ", "definitions": "A local mode here lies outside the perfect crystal's phonon bands (over 1% above their top, or in a gap and 2.5% clear of them), and has at least 30% of its kinetic energy on the light atoms and their neighbours. The defect's other atoms may have modes of their own, which are given apart, and only where they were calculated and lie over 2% above the bands. The point group is that of the atoms within about 3 Å of the defect, to 0.05 Å. Modes that it makes degenerate are given as one, at their mean, since the cell's shape and its k-points can split them, and can lower the point group too. Wavenumbers are harmonic unless they're called anharmonic, and are for each element's commonest isotope. Whether a mode shows in infrared absorption or Raman scattering isn't calculated. A light atom's force constants and own wavenumbers are with every other atom held, along its three principal axes, and aren't lines of a spectrum. Its quartiles are those of the wavenumbers among which its kinetic energy along that axis is shared once all atoms move. Inside the host's bands these are rough, since they rest mostly on the perfect crystal's force constants, and are no sharp lines. A small v is a vacancy.", "notes": ["RPBE has no value for a mode that may mix strongly with others in that method, or that it found unstable."], "structure_in_r²SCAN": {"shape": "One Ga lies on a 4-fold site of Si, with 4 C at 1.98 to 2.04 Å. One C lies on a 4-fold site of Si, with 4 C at 1.63 to 1.69 Å. Those two atoms are 3.05 Å apart.", "point_group": "Cs", "atoms_Å": {"C#1": "0.000 0.000 0.000", "C#2": "1.343 0.779 -0.479", "C#3": "-0.019 -0.011 1.685", "C#4": "-0.010 -1.585 -0.583", "C#5": "-1.379 0.788 -0.587", "Ga#6": "1.504 0.872 -2.506", "C#7": "-0.090 -0.050 -3.238", "C#8": "3.148 -0.053 -3.205"}, "largest_force_left_eV/Å": 0.007}, "electrons_in_r²SCAN": {"net_spin_μB": 0, "least_gap_within_one_spin_at_the_k_point_eV": 2.89, "energies_of_other_net_spins_above_it_unrelaxed_eV": {"2 μB": 2.9}}, "top_of_the_host's_phonon_bands_in_r²SCAN": "956 cm⁻¹, from the force constants of a perfect cell of 160 sites. Those lack the long-range field of the longest longitudinal optical waves, which may lie higher, or in a gap. Without that field a gap among the optical bands can also close, and a mode in it then isn't listed.", "local_modes": [{"r²SCAN_wavenumber_cm⁻¹": 706, "degeneracy": 1, "lies": "in the gap between the host's phonon bands, from 627 to 740 cm⁻¹", "motion": "It's mostly a motion of other atoms, with under a tenth of its kinetic energy on C#1.", "shares_of_its_kinetic_energy": {"C#3": 0.18, "C#2": 0.14, "C#4": 0.11, "C#5": 0.08, "C#7": 0.08, "C#8": 0.06}, "moves_for_a_longest_of_1": {"C#1": "0.14 0.11 0.01", "C#2": "-0.03 -0.02 -0.89", "C#3": "0.46 0.29 0.84", "C#4": "-0.15 -0.77 0.13", "C#5": "-0.60 0.19 0.16", "Ga#6": "-0.08 -0.04 0.06", "C#7": "0.53 0.30 0.24", "C#8": "0.45 -0.26 -0.22"}, "changes_of_bonds_with_those_moves": {"C#1–C#3": 0.83, "C#1–C#4": 0.79, "C#1–C#5": 0.59}, "by_method_cm⁻¹": {"r²SCAN": 706, "HSE06": 710, "PBEsol": 695}, "methods'_range_as_%_of_their_mean": 2.2}, {"r²SCAN_wavenumber_cm⁻¹": 698, "degeneracy": 1, "lies": "in the gap between the host's phonon bands, from 627 to 740 cm⁻¹", "motion": "It's mostly a motion of other atoms, with under a tenth of its kinetic energy on C#1.", "shares_of_its_kinetic_energy": {"C#2": 0.17, "C#4": 0.16, "C#3": 0.13, "C#8": 0.09, "C#5": 0.08, "C#1": 0.05}, "moves_for_a_longest_of_1": {"C#1": "0.37 0.15 -0.39", "C#2": "-0.26 0.09 0.96", "C#3": "-0.10 -0.19 0.84", "C#4": "0.49 -0.15 -0.83", "C#5": "-0.24 0.25 -0.62", "Ga#6": "0.04 -0.05 -0.06", "C#7": "-0.01 0.01 0.08", "C#8": "-0.57 0.35 0.32"}, "changes_of_bonds_with_those_moves": {"C#1–C#2": -0.95, "C#1–C#3": 1.24, "C#1–C#4": 0.43, "C#1–C#5": 0.62}, "isotopes_in_r²SCAN": [{"change": "¹³C in place of ¹²C at C#1", "wavenumber_cm⁻¹": 696, "shift_cm⁻¹": -2.0}], "by_method_cm⁻¹": {"r²SCAN": 698, "HSE06": 701, "PBEsol": 684, "RPBE": 695}, "methods'_range_as_%_of_their_mean": 2.5}, {"r²SCAN_wavenumber_cm⁻¹": 676, "degeneracy": 1, "lies": "in the gap between the host's phonon bands, from 627 to 740 cm⁻¹", "shares_of_its_kinetic_energy": {"C#3": 0.31, "C#4": 0.22, "C#1": 0.11, "C#5": 0.06, "C#2": 0.03, "C#7": 0.02}, "moves_for_a_longest_of_1": {"C#1": "-0.15 -0.30 -0.49", "C#2": "-0.08 -0.13 -0.26", "C#3": "0.02 -0.01 1.00", "C#4": "-0.08 0.77 0.31", "C#5": "0.32 -0.28 0.05", "C#7": "-0.18 -0.12 -0.13"}, "changes_of_bonds_with_those_moves": {"C#1–C#3": 1.49, "C#1–C#4": -1.28, "C#1–C#5": -0.56}, "isotopes_in_r²SCAN": [{"change": "¹³C in place of ¹²C at C#1", "wavenumber_cm⁻¹": 673, "shift_cm⁻¹": -2.7}], "by_method_cm⁻¹": {"r²SCAN": 676, "HSE06": 711, "PBEsol": 697, "RPBE": 687}, "methods'_range_as_%_of_their_mean": 5.1}, {"r²SCAN_wavenumber_cm⁻¹": 668, "degeneracy": 1, "lies": "in the gap between the host's phonon bands, from 627 to 740 cm⁻¹", "motion": "It mainly stretches C#5–C#1.", "shares_of_its_kinetic_energy": {"C#5": 0.42, "C#4": 0.18, "C#1": 0.12}, "moves_for_a_longest_of_1": {"C#1": "0.33 -0.40 0.09", "C#2": "0.06 -0.08 0.01", "C#3": "0.07 -0.08 -0.16", "C#4": "0.06 0.56 0.35", "C#5": "-0.79 0.42 -0.45", "C#7": "0.06 -0.04 0.02", "C#8": "0.10 -0.07 -0.04"}, "changes_of_bonds_with_those_moves": {"C#1–C#3": -0.25, "C#1–C#4": -0.98, "C#1–C#5": 1.48}, "isotopes_in_r²SCAN": [{"change": "¹³C in place of ¹²C at C#1", "wavenumber_cm⁻¹": 666, "shift_cm⁻¹": -2.6}, {"change": "¹³C in place of ¹²C at C#5", "wavenumber_cm⁻¹": 656, "shift_cm⁻¹": -12.5}]}], "light_atoms_in_r²SCAN": [{"atom": "C#1", "neighbours_Å": {"C#2": 1.625, "C#3": 1.685, "C#4": 1.689, "C#5": 1.693}, "principal_axes": [{"axis": "-0.79 -0.50 0.36", "force_constant_eV/Å²": 23.3, "own_wavenumber_cm⁻¹": 727, "quartiles_cm⁻¹": [590, 700, 870]}, {"axis": "-0.34 0.84 0.42", "force_constant_eV/Å²": 20.4, "own_wavenumber_cm⁻¹": 680, "quartiles_cm⁻¹": [580, 640, 800]}, {"axis": "-0.51 0.21 -0.83", "force_constant_eV/Å²": 20.1, "own_wavenumber_cm⁻¹": 675, "quartiles_cm⁻¹": [580, 620, 800]}]}], "bonds_by_method_Å": {"mean from C#1 to C#2, C#3 and C#4": {"r²SCAN": 1.666, "HSE06": 1.656, "PBEsol": 1.648, "RPBE": 1.655}}, "host_crystal": {"primitive_cell_Å": ["3.0779 0.0000 0.0000", "-1.5390 2.6655 0.0000", "0.0000 0.0000 10.0772"], "supercell_matrices": {"96 sites": [[4, 2, 0], [-2, 2, 0], [1, 2, 1]]}}, "run_times": ["r²SCAN relaxation, force constants and local modes, in VASP, in the small cell (96 atoms): 5,355 s on 16 vCPUs (AMD EPYC).", "HSE06 relaxation and displacements, in VASP, in the small cell (96 atoms): 1,179 s on 32 vCPUs (AMD EPYC).", "PBEsol relaxation and displacements, in VASP, in the small cell (96 atoms): 463 s on 16 vCPUs (AMD EPYC).", "RPBE relaxation and displacements, in VASP, in the small cell (96 atoms): 203 s on 16 vCPUs (AMD EPYC).", "r²SCAN single point at another spin, in VASP, in the small cell (96 atoms): 89 s on 16 vCPUs (AMD EPYC)."]}